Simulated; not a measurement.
{"material": "amorphous Si₇₈Al₁₂Ti₁₀ oxide", "family": "silicate, aluminate and oxynitride glasses", "design": {"Al": 12, "Mg": 0, "Sr": 0, "La": 0, "Y": 0, "Sc": 0, "Ta": 0, "Ti": 10, "nitrogen": 0}, "nominal_atomic_percent": {"Si": 26.53, "Al": 4.08, "Ti": 3.4, "O": 65.99}, "method": "One small cell of this glass, which a learned potential quenched from the melt. r²SCAN in the DFT code relaxed the atoms without spin, in a cell whose volume the potential had set, and HSE06 was run on the result. A gap lies between a cell's highest filled and lowest empty levels at Γ, so tail and defect states count. The formation energy is from the elements' crystals and O₂ and N₂ molecules, with no correction. The quench is many orders of magnitude faster than any real melt's, and the glass has no hydrogen or pores, so a deposited film may be denser or lighter. This composition may crystallise or unmix when it is really melted.", "check_against_measurements": "None of these values has been checked against measurements.", "atoms_in_the_cell": {"Al": 4, "O": 54, "Si": 21, "Ti": 3}, "shows_crystalline_order": false, "formation_energy_ev_per_atom": -2.904, "r2scan_gap_ev": 3.056, "hse06_gap_ev": 4.414, "relaxation": {"converged": true, "steps": 9, "energy_change_ev": -0.157, "largest_force_left_ev_per_angstrom": 0.031}, "structure_from_the_learned_potential": {"cubic_cell_side_angstrom": 10.741, "positions_angstrom": {"Al": [[5.396, 3.388, 9.709], [5.284, 6.961, 3.163], [7.059, 4.579, 2.984], [7.714, 7.181, 1.212]], "O": [[3.475, 7.815, 7.149], [5.683, 0.885, 1.963], [4.397, 5.719, 3.995], [3.365, 0.855, 0.487], [1.359, 9.192, 6.577], [8.556, 3.931, 2.527], [4.964, 9.922, 8.388], [3.143, 4.598, 6.186], [3.674, 7.844, 9.995], [4.305, 7.805, 1.958], [1.978, 5.759, 2.32], [2.68, 3.715, 3.774], [10.131, 1.964, 3.701], [0.619, 8.187, 2.038], [7.942, 6.797, 5.96], [6.102, 7.467, 0.222], [5.082, 3.395, 5.133], [1.502, 1.085, 2.314], [4.014, 1.257, 4.185], [0.359, 3.842, 2.308], [6.292, 7.445, 8.502], [5.579, 5.036, 7.031], [1.48, 0.695, 4.846], [7.575, 9.797, 8.801], [5.809, 3.41, 2.614], [4.252, 3.259, 8.398], [6.145, 8.029, 4.202], [6.021, 1.218, 7.148], [8.576, 0.697, 6.925], [8.728, 8.407, 1.838], [1.39, 7.709, 8.726], [5.444, 1.658, 10.07], [6.568, 9.09, 6.497], [10.139, 9.578, 8.224], [3.263, 1.032, 6.811], [0.955, 1.518, 10.523], [10.334, 7.324, 6.834], [7.091, 4.911, 4.668], [5.134, 9.791, 0.268], [6.754, 6.191, 2.322], [2.556, 3.255, 1.159], [10.231, 10.202, 0.639], [9.516, 1.998, 1.119], [10.336, 6.613, 4.302], [6.048, 4.958, 9.807], [3.508, 9.718, 5.253], [2.231, 7.537, 4.679], [3.353, 5.708, 8.572], [10.38, 10.178, 3.254], [9.3, 0.966, 9.438], [8.764, 8.736, 4.944], [8.167, 6.446, 10.402], [7.451, 3.158, 6.55], [7.011, 1.332, 4.69]], "Si": [[3.057, 0.537, 5.252], [6.696, 6.457, 9.738], [9.439, 7.309, 5.476], [6.388, 4.194, 5.873], [7.226, 8.183, 5.344], [4.047, 4.673, 7.533], [10.106, 9.236, 1.94], [10.171, 0.971, 0.056], [6.319, 9.037, 8.082], [1.926, 4.147, 2.389], [2.087, 1.693, 0.94], [8.892, 10.616, 8.309], [2.679, 8.513, 5.897], [4.665, 8.263, 0.474], [2.975, 7.297, 8.631], [9.772, 2.942, 2.431], [3.817, 4.417, 4.695], [7.355, 1.543, 6.256], [0.498, 0.773, 3.569], [4.962, 0.61, 0.573], [0.401, 8.458, 7.653]], "Ti": [[4.578, 0.936, 8.062], [5.616, 1.869, 3.537], [1.12, 7.02, 3.32]]}}, "structure_relaxed_by_dft": {"cubic_cell_side_angstrom": 10.741, "positions_angstrom": {"Al": [[5.383, 3.402, 9.699], [5.281, 6.954, 3.156], [7.081, 4.564, 2.989], [7.727, 7.172, 1.225]], "O": [[3.472, 7.816, 7.147], [5.722, 0.885, 1.969], [4.43, 5.71, 4.026], [3.357, 0.849, 0.539], [1.367, 9.198, 6.577], [8.572, 3.934, 2.479], [4.967, 9.914, 8.364], [3.118, 4.621, 6.183], [3.665, 7.854, 9.986], [4.29, 7.8, 1.954], [1.97, 5.752, 2.328], [2.678, 3.72, 3.768], [10.128, 2.012, 3.745], [0.621, 8.196, 2.116], [7.92, 6.802, 5.944], [6.099, 7.479, 0.236], [5.074, 3.385, 5.156], [1.457, 1.136, 2.324], [4.006, 1.244, 4.129], [0.38, 3.793, 2.232], [6.328, 7.447, 8.507], [5.558, 5.093, 6.988], [1.476, 0.685, 4.845], [7.582, 9.806, 8.778], [5.808, 3.401, 2.641], [4.283, 3.276, 8.359], [6.144, 8.049, 4.169], [6.026, 1.17, 7.123], [8.587, 0.729, 6.944], [8.738, 8.404, 1.849], [1.374, 7.697, 8.71], [5.428, 1.683, 10.096], [6.559, 9.089, 6.477], [10.131, 9.57, 8.199], [3.304, 1.014, 6.76], [0.958, 1.536, 10.539], [10.322, 7.327, 6.811], [7.157, 4.822, 4.679], [5.116, 9.799, 0.275], [6.752, 6.177, 2.328], [2.615, 3.259, 1.164], [10.282, 10.159, 0.623], [9.509, 1.91, 1.175], [10.295, 6.611, 4.28], [6.016, 4.976, 9.818], [3.507, 9.696, 5.211], [2.209, 7.508, 4.71], [3.348, 5.711, 8.573], [10.347, 10.228, 3.241], [9.323, 0.953, 9.462], [8.754, 8.736, 4.939], [8.156, 6.422, 10.419], [7.383, 3.165, 6.656], [7.051, 1.401, 4.701]], "Si": [[3.059, 0.519, 5.199], [6.691, 6.469, 9.763], [9.415, 7.304, 5.47], [6.378, 4.2, 5.88], [7.223, 8.184, 5.313], [4.043, 4.703, 7.508], [10.111, 9.243, 1.961], [10.196, 0.945, 0.084], [6.339, 9.034, 8.061], [1.933, 4.143, 2.376], [2.078, 1.716, 0.96], [8.911, 10.626, 8.317], [2.672, 8.51, 5.895], [4.653, 8.262, 0.475], [2.96, 7.3, 8.625], [9.771, 2.927, 2.429], [3.809, 4.41, 4.703], [7.378, 1.577, 6.272], [0.47, 0.809, 3.584], [4.956, 0.623, 0.605], [0.395, 8.451, 7.628]], "Ti": [[4.583, 0.922, 8.014], [5.641, 1.865, 3.54], [1.102, 6.994, 3.352]]}}, "run_times": ["a learned potential's quench at 7 K/ps in LAMMPS, 4 melts to a run, 4 runs (400 atoms): 3,685 to 3,725 s each on 4 vCPUs (AMD EPYC).", "a learned potential's quench of 6 small cells in LAMMPS (79 atoms): 192 s on 4 vCPUs (AMD EPYC).", "r²SCAN relaxation, 6 runs (77 to 82 atoms): 52 to 97 s each on 16 vCPUs (AMD EPYC, Intel Xeon).", "r²SCAN single point, 6 runs (77 to 82 atoms): 8 to 22 s each on 16 vCPUs (Intel Xeon).", "HSE06 single point, 6 runs (77 to 82 atoms): 13 to 33 s each on 16 vCPUs (AMD EPYC, Intel Xeon)."]}